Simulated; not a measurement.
{"property": "ideal tensile strength", "host": "InP", "host_structure": "zinc-blende", "load": "tension along [1 1 1]", "guest": "Ca on 1 of 8 In sites", "cell": "In7CaP8", "series": ["The ideal strength of zinc-blende InP in tension along [1 1 1], with a guest on 1 of 8 In sites", "The ideal strength of zinc-blende InP in tension along [1 1 1], by its share of Ca on In sites"], "definition": "The crystal is stretched along [1 1 1], which is z, with its atoms and the other five stresses relaxed. The x axis is along [1 -1 0]. The guests form an ordered, neutral superlattice, whether or not so much would dissolve. Its planes of guests can set the peak, so a random solution's strength may be quite different. The ideal strength is the first peak of the true stress against the engineering strain, along a path that keeps the cell's periodicity and the symmetry that the load leaves. It is an upper bound for a crystal with no defects, and real ones usually fail far below it.", "method": "r²SCAN, PBEsol and RPBE each relaxed the crystal and followed its own path, in VASP 6.6.1 (a patched build), in a cell of 16 atoms with 216 k-points and Gaussian smearing of 0.1 eV. All values are from plane waves to 600 eV and the PAW datasets In_d_GW, Ca_sv_GW and P_h. Stresses were corrected for the basis's Pulay stress. An optimiser of ours relaxed whatever the load's symmetry leaves free, until what was left should change the stress by about 1% or 0.02 GPa, though a point, even the peak, can be some 6% high where the crystal is about to give way. The highest point was then nudged, within that symmetry, and relaxed again more tightly. A fall of under 2% or 0.1 GPa isn't counted as a peak. The peak is the highest calculated point, so its strain can be off by half a step, and its stress can be about 2% low. HSE06 is a single point at r²SCAN's peak, on 8 k-points. Its stress is the slope of its energy along that path, with r²SCAN's change to the finer mesh added, so it only estimates its own peak. The runs had collinear spin, from a moment on the guest. With no load, the cell was also relaxed from a shake, which found nothing over 0.015 eV lower. It was then relaxed with each unlike bond of the guest pulled open by 1 Å, which found nothing over 0.01 eV lower. The pure host's path, on its own usual k-mesh, was tested near its highest stress, and further back if it was unstable there. The test took the phonons by finite displacements (Phonopy), at the 16 wavevectors of a supercell of 32 atoms with 54 k-points, and long waves in every direction from the elastic constants under that stress. It misses instabilities at other wavevectors, and any that has healed by that strain. Wavevectors are in the conventional cell's reciprocal vectors. Gaps are those on the k-mesh. There is no spin–orbit coupling, zero-point motion or temperature.", "known_errors": "Values of this sort haven't been checked against measurements. In a sample of cases, a finer k-mesh with less smearing moved most peaks by under 1%, but several metals' by up to 7%. Where a curve pauses, the mesh can also decide whether that pause counts as the first peak, and so change the value severalfold. Single points in a second code, our DFT code, on the same structures gave most peak stresses within 2%, and all over 1 GPa within 6%. Where PBEsol's peak was estimated in the same way as HSE06's, as a test, it missed that functional's own by 1% at the median, but by over 10% in a few cases. With free carriers the first slope is less certain than the peak. On the finer mesh with less smearing it rose by 6% with B in Si, though it didn't move with Si in AlN.", "doubts": ["Some of these results are doubtful; see the notes after them."], "peak_stress_GPa": {"r2SCAN": 8.84, "PBEsol": 8.47, "RPBE": 6.57, "HSE06": 8.72}, "strain_at_the_peak_percent": {"r2SCAN": 13.7, "PBEsol": 13.8, "RPBE": 12.5}, "how_the_path_ends": {"r2SCAN, PBEsol and RPBE": "The stress passes through a smooth peak."}, "earlier_instability": "Whether a distortion that the path forbids sets in earlier wasn't tested. In r²SCAN, in the pure host, no tested phonon or long wave is clearly unstable at a strain of 15.0%, where the stress is 99% of its highest.", "pure_host_peak_stress_on_the_same_k_points_GPa": {"r2SCAN": 12.6, "PBEsol": 12.5, "RPBE": 9.3}, "change_from_the_pure_host_percent": {"r2SCAN": -29.8, "PBEsol": -32.4, "RPBE": -29.4}, "agreement_on_the_change": "The methods agree on the sign. They span 3 percentage points, or 10% of their mean size.", "unstrained_crystal": {"space_group": "F-43m (216)", "conventional_cell_to_which_the_indices_refer_as_a_mean_over_the_supercell": {"r2SCAN": {"a_ang": 5.972}, "PBEsol": {"a_ang": 5.941}, "RPBE": {"a_ang": 6.084}}, "volume_that_the_guest_adds_good_to_about_1_r2SCAN_ang3": 14.0, "guest_moment_r2SCAN_muB": 0.04, "structure_r2SCAN": {"cell_ang": [[-4.223, -2.438, 6.896], [4.223, -2.438, 6.896], [0.0, 4.876, 6.896]], "atoms_ang": ["P 0.000 0.000 2.715", "In 0.000 2.426 3.457", "P 0.000 2.317 5.991", "In 2.101 -1.213 3.457", "P 2.006 -1.158 5.991", "In 2.101 1.213 6.888", "P 2.115 1.221 9.481", "In -2.101 -1.213 3.457", "P -2.006 -1.158 5.991", "In -2.101 1.213 6.888", "P -2.115 1.221 9.481", "In 0.000 -2.426 6.888", "P 0.000 -2.442 9.481", "In 0.000 0.000 10.345", "P 0.000 0.000 12.935", "Ca 0.000 0.000 0.000"]}}, "path_PBEsol_strain_percent_and_stress_GPa": "0.0 -0.02; 1.0 0.63; 2.5 1.61; 5.0 3.35; 7.5 5.12; 10.0 6.83; 12.5 8.16; 13.8 8.47; 15.0 8.32; 17.5 4.41", "path_RPBE_strain_percent_and_stress_GPa": "0.0 0.0; 1.0 0.62; 2.5 1.55; 5.0 3.08; 7.5 4.66; 10.0 5.91; 12.5 6.57; 13.1 6.53; 13.8 6.19; 15.0 4.19", "at_the_highest_stress_r2SCAN": {"space_group": "R3m (160)", "stresses_xx_yy_zz_yz_xz_xy_GPa_tension_positive": [0.0, 0.0, 8.84, 0.0, 0.0, 0.0], "bonds_in_the_cell_with_their_lengths_unstrained_and_here_ang": ["3 In–P: 2.59 to 3.00", "1 In–P: 2.59 to 2.84", "3 In–P: 2.54 to 2.67", "1 Ca–P: 2.72 to 2.80", "3 Ca–P: 2.72 to 2.78", "6 In–P: 2.59 to 2.62", "6 In–P: 2.54 to 2.56", "6 In–P: 2.59 to 2.59", "3 In–P: 2.54 to 2.53"], "structure": {"cell_ang": [[-4.086, -2.359, 7.841], [4.086, -2.359, 7.841], [0.0, 4.718, 7.841]], "atoms_ang": ["P 0.000 0.000 3.242", "In 0.000 2.388 4.064", "P 0.000 2.408 6.736", "In 2.068 -1.194 4.064", "P 2.086 -1.204 6.736", "In 2.019 1.166 7.709", "P 2.067 1.194 10.711", "In -2.068 -1.194 4.064", "P -2.086 -1.204 6.736", "In -2.019 1.166 7.709", "P -2.067 1.194 10.711", "In 0.000 -2.331 7.709", "P 0.000 -2.387 10.711", "In 0.000 0.000 11.718", "P 0.000 0.000 14.554", "Ca 0.000 0.000 0.446"]}}, "gaps_there_on_HSE06's_mesh_eV": {"HSE06": 0.0, "r2SCAN": 0.0}, "notes_on_the_results": {"doubts": ["HSE06's estimate is rough, since on its coarser k-mesh the same estimate of r²SCAN's own stress is 9% off.", "In r²SCAN the cell's moment is 0.9 μB with no load and under 0.5 at the highest stress, and it jumps on the way.", "In PBEsol the cell's moment is under 0.5 μB with no load and under 0.5 at the highest stress, where r²SCAN starts with 0.9, so it may follow another magnetic state."]}, "run_times": ["r²SCAN relaxation of the crystal, in VASP, 2 runs (2 atoms): 41 to 186 s each on 16 vCPUs (AMD EPYC, Intel Xeon).", "r²SCAN relaxations of the crystal with its guest, in VASP (16 atoms): 1,576 s on 32 vCPUs (AMD EPYC).", "r²SCAN relaxation of the crystal, in VASP (16 atoms): 5,813 s on 32 vCPUs (Intel Xeon).", "r²SCAN relaxations along the path, in VASP, 17 runs (16 atoms): 1,250 to 9,115 s each on 32 vCPUs (AMD EPYC, Intel Xeon).", "r²SCAN relaxations along the path, in VASP, 3 runs (2 atoms): 285 to 1,299 s each on 16 vCPUs (AMD EPYC).", "r²SCAN phonons and stiffness of the unstrained crystal, in VASP (32 atoms): 2,566 s on 32 vCPUs (AMD EPYC).", "r²SCAN phonons and stiffness of the strained crystal, in VASP (32 atoms): 4,723 s on 32 vCPUs (AMD EPYC).", "HSE06 single point at the peak, in VASP (16 atoms): 3,151 s on 32 vCPUs (AMD EPYC).", "r²SCAN single point at the peak, in VASP (16 atoms): 387 s on 32 vCPUs (AMD EPYC).", "PBEsol relaxation of the crystal, in VASP (16 atoms): 682 s on 32 vCPUs (Intel Xeon).", "PBEsol relaxations along the path, in VASP, 6 runs (16 atoms): 1,262 to 2,065 s each on 32 vCPUs (AMD EPYC, Intel Xeon).", "PBEsol relaxation of the crystal, in VASP (2 atoms): 33 s on 16 vCPUs (AMD EPYC).", "PBEsol relaxations along the path, in VASP (2 atoms): 421 s on 16 vCPUs (AMD EPYC).", "RPBE relaxation of the crystal, in VASP (16 atoms): 1,272 s on 32 vCPUs (AMD EPYC).", "RPBE relaxations along the path, in VASP, 6 runs (16 atoms): 1,233 to 2,640 s each on 32 vCPUs (AMD EPYC, Intel Xeon).", "RPBE relaxation of the crystal, in VASP (2 atoms): 25 s on 16 vCPUs (Intel Xeon).", "RPBE relaxations along the path, in VASP (2 atoms): 306 s on 16 vCPUs (AMD EPYC)."]}